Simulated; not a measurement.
{"formula": "SnSbBS4", "space_group": "P2_1", "property": "Raman spectrum", "method": {"name": "harmonic modes at Γ, from force constants by displacements in r²SCAN+rVV10, and Born charges and Raman tensors by perturbation theory in r²SCAN, with Placzek's formula for a powder's areas at 532 nm and 300 K, off resonance", "program": "The DFT code, with our own scripts for the modes, their symmetries and their areas", "known_error": "In our tests on 40 insulators, half of 110 measured Raman lines were met within 1.4%, and nine in ten within 7%; the line of largest area was the one that is measured strongest in 8 of 10 crystals (whose spectra we took from memory), and no efficiency was set against a measured one."}, "notes": ["Strongest means of largest area. Widths aren't calculated, and a narrow line may stand taller.", "Only a few kinds of bond are examined in naming a mode's motion, so it may also stretch others.", "Stability away from Γ wasn't calculated.", "The values leave out spin–orbit coupling.", "The remaining notes are on the crystal's structure and ground state.", "The gap in r²SCAN+rVV10 is typically 20 to 30% too narrow, by our tests."], "caution": "Some of these results are doubtful; see the notes after them.", "structure": {"cell": {"a": 5.976, "b": 6.22, "c": 9.264, "beta": 108.03}, "sites": [["Sn", "2a", 0.2311, 0, 0.4376], ["Sb", "2a", 0.1975, 0.9277, 0.8389], ["B", "2a", 0.3386, 0.4254, 0.8007], ["S", "2a", 0.0586, 0.4209, 0.8367], ["S", "2a", 0.0884, 0.411, 0.4205], ["S", "2a", 0.4872, 0.1786, 0.7814], ["S", "2a", 0.4945, 0.6712, 0.7931]], "relaxed_in": "r²SCAN+rVV10", "starting_structure": "a guess, made by putting other elements into another crystal's structure, and relaxing or resizing it with learned potentials"}, "values": {"lines_allowed_by_symmetry": 39, "strongest_line_cm-1": 157, "strongest_line_percent_of_area": 18, "strongest_line_efficiency_1e-9_per_cm_per_sr": 4100, "total_efficiency_1e-9_per_cm_per_sr": 23000, "lines": [{"frequency_cm-1": 39, "symmetry": "B", "area_percent_of_strongest": null, "kinetic_energy_and_motion": "Sb 68%, S 21%"}, {"frequency_cm-1": 44, "symmetry": "A", "area_percent_of_strongest": null, "kinetic_energy_and_motion": "Sn 39%, Sb 39%, S 21%"}, {"frequency_cm-1": 54, "symmetry": "A", "area_percent_of_strongest": 12, "kinetic_energy_and_motion": "Sb 53%, S 25%, Sn 21%"}, {"frequency_cm-1": 66, "symmetry": "A", "area_percent_of_strongest": 63, "kinetic_energy_and_motion": "Sn 72%, Sb 17%"}, {"frequency_cm-1": 71, "symmetry": "B", "area_percent_of_strongest": 6, "kinetic_energy_and_motion": "Sn 57%, Sb 25%, S 17%"}, {"frequency_cm-1": 72, "symmetry": "A", "area_percent_of_strongest": 12, "kinetic_energy_and_motion": "S 62%, Sn 21%, Sb 16%"}, {"frequency_cm-1": 73, "symmetry": "B", "area_percent_of_strongest": 27, "kinetic_energy_and_motion": "S 49%, Sn 37%"}, {"frequency_cm-1": 80, "symmetry": "B", "area_percent_of_strongest": 32, "kinetic_energy_and_motion": "S 53%, Sn 39%"}, {"frequency_cm-1": 87, "symmetry": "A", "area_percent_of_strongest": 27, "kinetic_energy_and_motion": "Sb 42%, S 29%, Sn 27%"}, {"frequency_cm-1": 91, "symmetry": "A", "area_percent_of_strongest": 15, "kinetic_energy_and_motion": "S 63%, Sn 26%"}, {"frequency_cm-1": 99, "symmetry": "B", "area_percent_of_strongest": 8, "kinetic_energy_and_motion": "S 49%, Sn 44%"}, {"frequency_cm-1": 114, "symmetry": "A", "area_percent_of_strongest": 7, "kinetic_energy_and_motion": "S 73%, Sn 20%; turns BS₃ groups"}, {"frequency_cm-1": 122, "symmetry": "A", "area_percent_of_strongest": 21, "kinetic_energy_and_motion": "S 78%"}, {"frequency_cm-1": 125, "symmetry": "B", "area_percent_of_strongest": 3, "kinetic_energy_and_motion": "S 59%, Sb 30%"}, {"frequency_cm-1": 131, "symmetry": "B", "area_percent_of_strongest": "<1", "kinetic_energy_and_motion": "S 79%; turns BS₃ groups"}, {"frequency_cm-1": 157, "symmetry": "A", "area_percent_of_strongest": 100, "kinetic_energy_and_motion": "S 56%, Sb 31%"}, {"frequency_cm-1": 162, "symmetry": "B", "area_percent_of_strongest": "<1", "kinetic_energy_and_motion": "S 50%, Sb 38%"}, {"frequency_cm-1": 187, "symmetry": "A", "area_percent_of_strongest": 17, "kinetic_energy_and_motion": "S 82%, Sn 16%; stretches Sn–S"}, {"frequency_cm-1": 207, "symmetry": "B", "area_percent_of_strongest": 4, "kinetic_energy_and_motion": "S 89%; stretches Sn–S"}, {"frequency_cm-1": 211, "symmetry": "A", "area_percent_of_strongest": 35, "kinetic_energy_and_motion": "S 78%; stretches Sn–S"}, {"frequency_cm-1": 214, "symmetry": "B", "area_percent_of_strongest": 8, "kinetic_energy_and_motion": "S 79%; stretches Sn–S"}, {"frequency_cm-1": 225, "symmetry": "A", "area_percent_of_strongest": 8, "kinetic_energy_and_motion": "S 94%; stretches Sn–S"}, {"frequency_cm-1": 235, "symmetry": "B", "area_percent_of_strongest": 2, "kinetic_energy_and_motion": "S 83%"}, {"frequency_cm-1": 241, "symmetry": "A", "area_percent_of_strongest": 6, "kinetic_energy_and_motion": "S 83%"}, {"frequency_cm-1": 250, "symmetry": "B", "area_percent_of_strongest": "<1", "kinetic_energy_and_motion": "S 89%; stretches Sn–S"}, {"frequency_cm-1": 295, "symmetry": "B", "area_percent_of_strongest": 2, "kinetic_energy_and_motion": "S 85%; stretches Sb–S"}, {"frequency_cm-1": 295, "symmetry": "A", "area_percent_of_strongest": 5, "kinetic_energy_and_motion": "S 95%; stretches Sb–S"}, {"frequency_cm-1": 300, "symmetry": "B", "area_percent_of_strongest": 16, "kinetic_energy_and_motion": "S 96%; stretches Sb–S"}, {"frequency_cm-1": 303, "symmetry": "A", "area_percent_of_strongest": 11, "kinetic_energy_and_motion": "S 85%; stretches Sb–S"}, {"frequency_cm-1": 368, "symmetry": "A", "area_percent_of_strongest": 83, "kinetic_energy_and_motion": "S 90%; bends BS₃ groups"}, {"frequency_cm-1": 371, "symmetry": "B", "area_percent_of_strongest": "<1", "kinetic_energy_and_motion": "S 90%; bends BS₃ groups"}, {"frequency_cm-1": 426, "symmetry": "A", "area_percent_of_strongest": 3, "kinetic_energy_and_motion": "B 83%, S 17%; bends BS₃ groups"}, {"frequency_cm-1": 428, "symmetry": "B", "area_percent_of_strongest": "<1", "kinetic_energy_and_motion": "B 81%, S 18%; bends BS₃ groups"}, {"frequency_cm-1": 470, "symmetry": "B", "area_percent_of_strongest": "<1", "kinetic_energy_and_motion": "S 95%; stretches B–S symmetrically"}, {"frequency_cm-1": 470, "symmetry": "A", "area_percent_of_strongest": 5, "kinetic_energy_and_motion": "S 94%; stretches B–S symmetrically"}, {"frequency_cm-1": 857, "symmetry": "A", "area_percent_of_strongest": 2, "kinetic_energy_and_motion": "B 85%; stretches B–S antisymmetrically"}, {"frequency_cm-1": 863, "symmetry": "B", "area_percent_of_strongest": 2, "kinetic_energy_and_motion": "B 85%; stretches B–S antisymmetrically"}, {"frequency_cm-1": 896, "symmetry": "A", "area_percent_of_strongest": 11, "kinetic_energy_and_motion": "B 84%, S 16%; stretches B–S antisymmetrically"}, {"frequency_cm-1": 906, "symmetry": "B", "area_percent_of_strongest": "<1", "kinetic_energy_and_motion": "B 84%, S 16%; stretches B–S antisymmetrically"}], "optical_modes_by_where_symmetry_allows_them": {"Raman and infrared": "20A + 19B"}, "mean_electronic_permittivity": 7.19}, "ground_state": {"method": "r²SCAN+rVV10", "program": "dft", "energy_above_hull_meV_per_atom": 0, "magnetic_order": "none"}, "notes_on_the_results": {"notes": ["Its lines under 50 cm⁻¹ aren't counted among the strongest, in the shares or in the efficiencies. They lie close to the laser's own line, and their areas go nearly as the inverse square of an unsure frequency. As calculated, and in percent of the strongest line above 50 cm⁻¹, those areas are 21 at 39 and 24 at 44 cm⁻¹.", "The line at 368 cm⁻¹ is 83% as strong as the strongest, so a small error could make them change places.", "In the vibration at 157 cm⁻¹, with the largest move of an atom taken as 0.1 Å, the first-order changes of length include −0.01 to +0.05 Å for Sb–S (2.48 to 2.52 Å long, and changing most at 2.52) and +0.01 to +0.02 Å for Sn–S (2.64 to 2.69 Å long, and changing most at 2.69).", "For the three strongest lines above 50 cm⁻¹, the sites with at least 15% of the kinetic energy are: S1 (33%) and Sb (31%) in the A line at 157 cm⁻¹; S3 (41%) and S4 (39%) in the A line at 368 cm⁻¹; Sn (72%) and Sb (17%) in the A line at 66 cm⁻¹. An element's sites are numbered in the structure's order.", "With a least direct gap of only 1.97 eV in r²SCAN+rVV10, the Raman strengths are rough, and in our test a gap of 1.2 eV gave ZnO the wrong strongest line. They grow fast as a gap narrows, so any error in the gap shows in them, and a laser of 2.33 eV that is near the real gap, or above it, gives other strengths, by resonance.", "Polar modes are given at their transverse frequencies, with only the Raman area that is scattered within about 15 cm⁻¹ of those. Their longitudinal and oblique waves scatter at other frequencies, up to 915 cm⁻¹, and are left out of the lines, the total and the shares."]}, "run_times": {"this_property": ["r²SCAN+rVV10 finite-difference Γ-point phonons with their ground state (14 atoms, 60 k-points): 4.3 min on 16 vCPUs (AMD EPYC).", "r²SCAN DFPT permittivity and Born charges with their ground state (14 atoms, 60 k-points, further k-points of its own for the field's response): 22 s on 16 vCPUs (AMD EPYC).", "r²SCAN DFPT Raman tensors and χ⁽²⁾ with their ground state (14 atoms, 48 k-points, 120-point k-mesh for the density and further k-points of its own for the field's response): 5.2 min on 16 vCPUs (Intel Xeon).", "Together these used 2.6 vCPU-hours."]}}